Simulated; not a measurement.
{"formula": "Fr3Y(AsO4)2", "space_group": "P-3m1", "property": "orbital make-up of the electronic states", "method": {"name": "r²SCAN, with Löwdin's projections of the states", "program": "our DFT code", "known_error": "In our tests on 61 crystals, our DFT code and VASP agreed within 0.05 eV on a centre and 1 point on a share nine times in ten, but another choice of orbitals often changes a share by 10 to 60% of itself, and typically moves a centre by 0.1 eV, or by 0.3 for an early metal's d and 0.7 for a metal's p."}, "notes": ["Our DFT code projects the states on free atoms' orbitals, made orthogonal by Löwdin's method, and our own script averages over energy, so counts and shares are approximate.", "A shell's centre is the mean energy of the middle 80% of its filled states, over all its element's atoms, and its marks are the means around their 10% and 90% points. Its count includes its share of the bonds, so a formally empty shell has one too.", "What a shell has below the lowest energy that is counted, as in the 2s bands of N, O and F, is left out, so its count can be short.", "Energies are from the valence-band top, and states are counted down to −12 eV, or −17 for As 4s. A shell may have gaps between its marks, so its centre is a mean and needn't be a level. Weight in a distant band can pull a mark far out, and the centre too.", "The shares of the highest filled and the lowest empty state are means over any states that are degenerate with them. Those within 0.3 eV can differ, since a flatter band nearby can outweigh that state.", "The d shell of Y is wide enough to take in part of the neighbours' states, so its weight in the filled states can be too high.", "The values leave out spin–orbit coupling.", "The remaining notes are on the crystal's structure and ground state.", "Nearly all the compounds of Fr from which the hull is built are copies of like elements' compounds, so a missing competing phase is likelier than usual.", "The gap in r²SCAN is typically 20 to 30% too narrow, by our tests."], "caution": "Some of these results are doubtful; see the notes after them.", "values": {"filled_shells": {"Y 4d": {"electrons_per_atom": 1.2, "centre_eV": -2.87, "lower_mark_eV": -6.5, "upper_mark_eV": -0.9}, "As 4s": {"electrons_per_atom": 0.5, "centre_eV": -7.76, "lower_mark_eV": -7.9, "upper_mark_eV": -7.4}, "As 4p": {"electrons_per_atom": 1.2, "centre_eV": -4.17, "lower_mark_eV": -5.6, "upper_mark_eV": -2.5}, "O 2p": {"electrons_per_atom": 5.0, "centre_eV": -1.69, "lower_mark_eV": -5.1, "upper_mark_eV": -0.2}}, "shares_within_0.3_eV_of_the_valence_band_top_percent": {"O 2p": 97, "the rest": 2}, "shares_within_0.3_eV_of_the_conduction_band_bottom_percent": {"O 2p": 11, "As 4s": 8, "Y 4d": 4, "As 4p": 2, "the rest": 76}, "shares_of_the_highest_filled_state_percent": {"O 2p": 98, "the rest": 1}, "shares_of_the_lowest_empty_state_percent": {"O 2p": 9, "As 4s": 7, "Y 4d": 4, "As 4p": 2, "the rest": 79}}, "structure": {"cell": {"a": 6.013, "c": 8.822}, "sites": [["Fr", "1a", 0, 0, 0], ["Fr", "2d", "1/3", "2/3", 0.2354], ["Y", "1b", 0, 0, 0.5], ["As", "2d", "1/3", "2/3", 0.7072], ["O", "2d", "1/3", "2/3", 0.8967], ["O", "6i", 0.179, 0.821, 0.6442]], "relaxed_in": "r²SCAN", "starting_structure": "a guess, made by putting other elements into another crystal's structure, with its cell estimated from like compounds, by learned potentials and a fit to DFT's volumes"}, "ground_state": {"method": "r²SCAN", "program": "our DFT code", "energy_above_hull_meV_per_atom": 0, "magnetic_order": "none"}, "notes_on_the_results": {"notes": ["The rest of the states lies in shells that aren't named, such as most elements' outer s, or in no orbital, as between the atoms. At the conduction-band bottom it is so large that the named shells are a poor description. Most metals' empty p shells aren't projected on, so their neighbours' counts and shares take in part of that weight."]}, "run_times": {"this_property": ["Our DFT code, r²SCAN single point with density of states (14 atoms, 75 k-points, 847-point k-mesh for the density of states): 27 s on 16 vCPUs (Intel Xeon)."]}}